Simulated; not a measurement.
{"formula": "Fr2Ga2SeS3", "space_group": "P1", "property": "relaxed structure and formation energy", "method": {"name": "r²SCAN+rVV10", "program": "dft", "known_error": "On compounds with a large volume per atom in our tests, it missed measured formation enthalpies by 0.06 eV per atom and volumes by 1.7% on average."}, "notes": ["A learned potential took the relaxation's first steps, and DFT finished it. No distortion of lower symmetry was looked for, except any that an order of spins or orbitals brings, so the crystal may be unstable against one.", "The values with spin–orbit coupling rest on a further run, with no atom moved. All the others leave it out.", "The hull is built from a list of measured and predicted phases of these elements, in the same method. Most of those were relaxed by a learned potential and then loosely by DFT, which in a few left the potential's cell as it was.", "A label such as Fr1 counts that element's sites, in the structure's order.", "Our list of phases has no other structure of this formula, so none was compared.", "Nearly all the compounds of Fr from which the hull is built are copies of like elements' compounds, so a missing competing phase is likelier than usual.", "Francium has no stable isotope, so this crystal is radioactive.", "The gap in r²SCAN+rVV10 is typically 20 to 30% too narrow, by our tests."], "structure": {"cell": {"a": 5.988, "b": 7.271, "c": 7.31, "alpha": 118.28, "beta": 103.82, "gamma": 99.77}, "sites": [["Fr", "1a", 0, 0, 0], ["Fr", "1a", 0.4773, 0.3109, 0.7299], ["Ga", "1a", -0.0005, 0.658, 0.3702], ["Ga", "1a", 0.4946, 0.662, 0.3647], ["Se", "1a", 0.6642, 0.3684, 0.3019], ["S", "1a", 0.1416, 0.5677, 0.085], ["S", "1a", 0.3535, 0.7585, 0.6512], ["S", "1a", 0.8243, 0.9268, 0.4301]], "relaxed_in": "r²SCAN+rVV10", "before_relaxation": {"source": "a guess, made by putting other elements into another crystal's structure, with its cell estimated from like compounds, by learned potentials and a fit to DFT's volumes", "space_group": "P1", "cell": {"a": 6.044, "b": 7.328, "c": 7.383, "alpha": 116.8, "beta": 102.38, "gamma": 101.28}, "sites": [["Fr", "1a", 0, 0, 0], ["Fr", "1a", 0.4941, 0.3076, 0.7357], ["Ga", "1a", 0.0076, 0.6563, 0.3739], ["Ga", "1a", 0.5025, 0.6629, 0.3676], ["Se", "1a", 0.6591, 0.3626, 0.2944], ["S", "1a", 0.1571, 0.5763, 0.0932], ["S", "1a", 0.354, 0.7483, 0.6497], ["S", "1a", 0.8433, 0.9298, 0.4409]]}}, "values": {"formation_energy_eV_per_atom": -1.203, "energy_above_hull_meV_per_atom": 1, "band_gap_eV": 3.32, "gap_is_direct": true, "least_direct_gap_eV": 3.32, "density_g_per_cm3": 4.92, "volume_Å3_per_atom": 32.11, "magnetic_order": "none", "formation_energy_with_spin_orbit_eV_per_atom": -1.203, "band_gap_with_spin_orbit_eV": 3.28, "least_direct_gap_with_spin_orbit_eV": 3.29, "dimensions_of_bonding": 3, "is_polar": true, "nearest_neighbours_Å": {"Ga–S": 2.28, "Ga–Se": 2.41, "Fr–S": 3.65}, "neighbours": {"Fr1 and Fr2": "6 S at 3.65 to 3.91 Å and 2 Se at 3.74 to 3.86 Å [more S from 4.54 Å]", "Ga1 and Ga2": "3 S at 2.28 to 2.29 Å and 1 Se at 2.41 Å [GaS₃Se tetrahedron, angles 99 to 116°]", "Se": "2 Ga at 2.41 Å (77° apart) and 4 Fr (1 at 3.74, 2 at 3.80 and 1 at 3.86 Å)", "S1, S2 and S3": "2 Ga at 2.28 to 2.29 Å (81 to 83° apart) and 4 Fr at 3.65 to 3.91 Å"}, "shortest_distances_of_other_pairs_Å": {"Ga–Ga": 2.97}, "lowest_mixture_of_other_formulas": [{"formula": "FrGaS2", "space_group": "C2/c", "share_of_atoms": 0.5, "formation_energy_eV_per_atom": -1.229, "structure_is_by_analogy": true}, {"formula": "FrGaSeS", "space_group": "P-1", "share_of_atoms": 0.5, "formation_energy_eV_per_atom": -1.179, "structure_is_by_analogy": true}], "energy_above_that_mixture_meV_per_atom": 1}, "notes_on_the_results": {"notes": ["Through its 1 Se and 3 S, each Ga shares edges with 2 Ga. That count leaves out Fr.", "The formation energy is relative to bcc Fr (a calculated form, as the solid has never been made), α-Ga, trigonal Se and orthorhombic S₈.", "The relaxed crystal is itself among the listed phases, one built by analogy with a form of Cs₂Ga₂SeS₃.", "No moments survive from a start with parallel spins.", "The band gap is direct, at Γ."]}, "run_times": {"relaxation_and_ground_state": ["The learned potential PET-MAD, first guess at the structure, which DFT may not use (8 atoms): 15 s on 4 vCPUs (AMD EPYC).", "r²SCAN+rVV10 single point, 2 runs (8 atoms, 36 k-points): 50 s and 2.8 min (spin-polarised) on 4 vCPUs (Intel Xeon).", "r²SCAN+rVV10 single point (8 atoms, 175 k-points): 27 s on 16 vCPUs (Intel Xeon).", "r²SCAN+rVV10 relaxation (8 atoms, 36 k-points, 8 steps): 1.7 min on 16 vCPUs (Intel Xeon).", "r²SCAN+rVV10 single point with band energies (8 atoms, 36 k-points, bands at 154 k-points): 35 s on 16 vCPUs (Intel Xeon).", "r²SCAN+rVV10 single point with band energies, 2 runs (8 atoms, 36 k-points): 77 s (bands at 15 k-points) and 80 s (bands at 8 k-points) on 4 vCPUs (Intel Xeon).", "r²SCAN+rVV10+SOC single point with band energies (8 atoms, 36 k-points, bands at 15 k-points): 75 s on 16 vCPUs (Intel Xeon).", "Together these used 90 vCPU-minutes."]}}